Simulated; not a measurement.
{"material": "I4mm BaSrTi₂O₆(100) [perovskite (110)] on P-4m2 CdZnTe₂(100) [zincblende (110)]", "family": "junctions of semiconductors and insulators", "design": {"substrate": "CdZnTe2", "film": "BaSrTi2O6", "fit": 1}, "method": "One abrupt interface between two stoichiometric slabs in vacuum, at 0 K, with the film strained to the substrate. Indices are on the axes of each space group's standard setting. Each crystal was relaxed beforehand in r²SCAN+rVV10 in VASP. The learned potential PET-MAD ranked its faces and endings, and with D3 chose the arrangement, and but for magnetic metals and some other magnets set the film's thinning and inner displacements and each slab's far face, which DFT holds as they are. r²SCAN+rVV10 in our DFT code (PAW, 480 eV, dipole correction) relaxed up to 6 Å on each side of the interface, and the same atoms of each slab alone, for up to three pairs of endings. The values are those of the pair with the highest work of separation less the cost of its two cuts, which is the potential's less what the bare slabs gain in DFT. Band edges are those of the unstrained bulk crystals in HSE06, plus any spin–orbit shift from r²SCAN in VASP, lined up by the atoms' potentials in each slab's middle, and followed to the interface along any field there.", "check_against_measurements": {"summary": "The valence offsets were compared with published measurements on 103 pairs, whatever face was measured, and the conduction offsets on 40, many of them derived from measured gaps. They were 0.91 and 0.93 eV off (root mean square). Half of the valence offsets were within 0.38 eV, but 19 missed by over 1 eV, and the worst by 3.9 eV. Sorted afterwards, those with a face that is said to be made neutral by a partly filled plane, or with a warning of a field, did no better than predicting no change, and those with a gap of over 6 eV were about 1.2 eV off. The work and the dipole are unchecked. About a fifth of the library was added after this comparison: most of its magnets, ordered alloys and semimetals, every crystal of over 24 atoms, and those with Pr, Nd or a noble gas.", "properties": {"valence offset": {"bar": "missed, with a mean error in a change of 0.92 eV, against a bar of 0.35 and 1.76 for predicting no change", "least_change_taken_as_resolved": "0.95 eV"}, "conduction offset": {"bar": "missed, with a mean error in a change of 0.70 eV, against a bar of 0.35 and 1.42 for predicting no change", "least_change_taken_as_resolved": "0.95 eV"}}}, "known_limit": "Our DFT code often warns that a k-mesh, which is shifted off Γ, lacks the crystal's symmetry. For 107 bulk crystals with that warning, the HSE06 gaps were within 0.1 eV of VASP's. Its effect on the slabs is untested.", "warnings": ["Under this face, CdZnTe₂'s ordered cell has planes with unlike shares of Cd and Zn, where a random alloy's are alike. So its bare levels and the values belong to this ordering and ending, and needn't be the alloy's.", "CdZnTe₂ is a small ordered cell, which stands for a crystal whose mixed atoms are usually disordered. Its gap and band edges may differ from a random one's by a few tenths of an eV.", "BaSrTi₂O₆ is a small ordered cell, which stands for a crystal whose mixed atoms are usually disordered. Its gap and band edges may differ from a random one's by a few tenths of an eV.", "Nothing tests how far the two crystals would react in time, or whether this interface could be grown. Other faces, endings or oxygen contents can give very different values."], "caution": "Some of these results are doubtful; see the notes after them.", "substrate": {"formula": "CdZnTe2", "space_group": "P-4m2", "lattice_lengths_A": [4.431, 4.431, 6.381], "face": "(100)", "cells_in_the_ending": 1, "outer_planes_before_relaxing": "ZnTe, CdTe at 2.2 Å", "on_the_relaxed_bare_face": "each element's outermost atom lies at a depth of 0.0 Å for Te, 0.8 Å for Zn and 2.3 Å for Cd", "hse06_gap_eV": 1.53, "r2scan_rvv10_gap_without_spin_orbit_coupling_eV": 1.36, "spin_orbit_coupling_included": true, "bare_ionisation_energy_eV": 5.42, "bare_electron_affinity_eV": 3.89}, "film": {"formula": "BaSrTi2O6", "space_group": "I4mm", "lattice_lengths_A": [5.577, 5.577, 7.928], "face": "(100)", "cells_in_the_ending": 1, "outer_planes_before_relaxing": "O₂, BaSrTi₂O₂ at 1.4 Å, O₄ at 2.8 Å (the cut goes through a plane of O₄, and leaves it partly filled, with O₂)", "on_the_relaxed_bare_face": "each element's outermost atom lies at a depth of 0.0 Å for O, 0.9 Å for Ba, 1.2 Å for Ti and 1.2 Å for Sr", "note": "The lattice lengths are the unstrained crystal's, and the bare levels the strained film's.", "hse06_gap_eV": 3.31, "r2scan_rvv10_gap_without_spin_orbit_coupling_eV": 2.23, "spin_orbit_coupling_included": true, "bare_ionisation_energy_eV": 7.13, "bare_electron_affinity_eV": 3.83}, "fit": "2 cells of BaSrTi₂O₆(100) on 3 of CdZnTe₂(100), with [001] along [011], in 84.8 Å² and 200 atoms; the film is strained by −1.2% and −2.9% in the plane and +1.6% along its normal", "values": {"valence_offset_eV": -2.67, "conduction_offset_eV": -0.89, "work_of_separation_J_per_m2": 0.64, "shortest_distance_across_A": 1.95, "interface_dipole_eV": -0.96, "alignment": "staggered (type II), with the lower conduction edge in BaSrTi₂O₆ and the higher valence edge in CdZnTe₂"}, "standard_errors": {}, "definitions": {"valence_offset_eV": "The film's valence edge less the substrate's.", "conduction_offset_eV": "The film's conduction edge less the substrate's.", "work_of_separation_J_per_m2": "The energy to part the interface into two relaxed slabs, with the film still strained.", "shortest_distance_across_A": "The shortest distance between an atom of the substrate and one of the film.", "interface_dipole_eV": "How far joining raises the film's levels against the substrate's, from where a common vacuum level puts them."}, "search": ["the learned potential PET-MAD, with D3's dispersion, relaxed 32 placings of 2 pairs of endings, and has a work of separation of 0.72 J/m² for this one", "CdZnTe₂ ends, before relaxing and in one cell of its face, in ZnTe, CdTe at 2.2 Å", "BaSrTi₂O₆ ends, before relaxing and in one cell of its face, in O₂, BaSrTi₂O₂ at 1.4 Å, O₄ at 2.8 Å (the cut goes through a plane of O₄, and leaves it partly filled, with O₂)", "CdZnTe₂'s indices are on its ordered cell's axes, and its (100) is the (110) face of its parent zincblende", "BaSrTi₂O₆'s indices are on its ordered cell's axes, and its (100) is the (110) face of its parent perovskite"], "other_endings": ["in the same DFT with CdZnTe₂ ending in CdTe, ZnTe at 2.2 Å, which ranks 0.06 J/m² behind: valence offset −2.48 eV, conduction offset −0.70 eV, dipole −0.66 eV and work of separation 0.59 J/m², with a bare ionisation energy of 5.32 eV for CdZnTe₂ and O–Cd nearest across (its joined cell's furthest atom, of Cd, moved 0.62 Å)"], "bonding": "shortest distance across 1.95 Å (O–Zn, the film's atom first); contacts within 1.17 times their covalent radii and 0.7 Å of both atoms' shortest: O–Zn 3.5 per nm² at 1.95–1.99 Å, Ti–Te 2.4 per nm² at 3.00–3.22 Å, Ba–Te 3.5 per nm² at 3.31–3.88 Å, Sr–Te 1.2 per nm² at 3.52 Å", "structure": {"cell_A": [[4.431, 6.381, 0.0], [-8.861, 6.381, 0.0], [0.0, 0.0, 56.0]], "symbols": "Cd Te Zn Te Cd Te Zn Te Cd Te Zn Te Cd Te Zn Te Cd Te Zn Te Cd Te Zn Te Cd Te Zn Te Cd Te Zn Te Cd Te Zn Te Cd Te Zn Te Cd Te Zn Te Cd Te Zn Te Cd Te Zn Te Cd Te Zn Te Cd Te Zn Te O O Ba Sr Ti Ti O O O O O O Ba Sr Ti Ti O O O O O O Ba Sr Ti Ti O O O O O O Ba Sr Ti Ti O O O O O O Ba Sr Ti Ti O O O O O O Ba Sr Ti Ti O O O O O O Ba Sr Ti Ti O O O O O O Ba Sr Ti Ti O O O O O O Ba Sr Ti Ti O O O O O O Ba Sr Ti Ti O O O O O O Ba Sr Ti Ti O O O O O O Ba Sr Ti Ti O O O O O O Ba Sr Ti Ti O O O O O O Ba Sr Ti Ti O O O O", "substrate_atoms": 60, "positions_from_the_learned_potential_A": [[-4.43, 5.92, 8.18], [-2.22, 10.85, 7.46], [-2.22, 9.61, 9.76], [-4.43, 8.13, 9.82], [-4.43, 6.38, 12.03], [-2.22, 11.03, 12.03], [-2.22, 9.57, 14.24], [-4.43, 8.11, 14.24], [-4.43, 6.38, 16.46], [-2.22, 11.03, 16.46], [-2.22, 9.57, 18.67], [-4.43, 8.11, 18.67], [-4.43, 6.38, 20.89], [-2.22, 11.03, 20.89], [-2.24, 9.62, 23.15], [-4.43, 8.14, 23.01], [-4.54, 6.29, 25.11], [-2.23, 10.92, 25.45], [-2.24, 9.0, 27.41], [-4.66, 8.18, 27.09], [-4.43, 12.3, 8.18], [2.21, 4.46, 7.46], [2.21, 3.23, 9.76], [-0.0, 1.75, 9.82], [0.0, 0.0, 12.03], [2.22, 4.65, 12.03], [2.22, 3.19, 14.24], [0.0, 1.73, 14.24], [0.0, 0.0, 16.46], [2.22, 4.65, 16.46], [2.22, 3.19, 18.67], [0.0, 1.73, 18.67], [0.0, 0.0, 20.89], [2.22, 4.65, 20.89], [-6.64, 9.58, 23.09], [0.04, 1.7, 23.17], [-8.71, 6.49, 25.55], [2.29, 4.85, 25.13], [2.3, 3.62, 27.42], [0.08, 2.0, 27.68], [-0.0, 5.92, 8.18], [-2.22, 4.46, 7.46], [-2.22, 3.23, 9.76], [-0.0, 8.13, 9.82], [0.0, 6.38, 12.03], [-2.22, 4.65, 12.03], [-2.22, 3.19, 14.24], [-0.0, 8.11, 14.24], [0.0, 6.38, 16.46], [-2.22, 4.65, 16.46], [-2.22, 3.19, 18.67], [-0.0, 8.11, 18.67], [0.0, 6.38, 20.89], [-2.22, 4.65, 20.89], [-2.2, 3.13, 23.09], [-0.04, 8.12, 23.1], [-0.06, 6.3, 25.25], [-2.3, 4.61, 25.27], [-2.34, 3.08, 27.39], [0.09, 7.7, 27.66], [-4.76, 5.42, 48.54], [0.11, 7.04, 48.54], [-4.53, 7.83, 47.66], [-2.32, 11.0, 47.32], [-1.01, 7.69, 47.35], [-3.64, 4.77, 47.36], [-2.32, 6.22, 47.53], [-0.1, 9.42, 47.36], [-0.23, 7.02, 45.87], [-2.44, 8.69, 46.13], [-4.41, 5.43, 45.86], [-2.19, 3.76, 46.12], [-0.1, 9.42, 44.56], [-2.32, 6.24, 44.54], [-5.68, 6.3, 44.61], [-3.41, 9.39, 44.6], [-2.31, 11.0, 44.62], [-4.52, 7.81, 44.56], [-4.52, 5.42, 43.17], [-2.31, 3.82, 43.19], [-0.09, 7.01, 43.19], [-2.31, 8.61, 43.17], [-4.55, 7.84, 41.76], [-2.34, 11.03, 41.76], [-1.25, 7.87, 41.76], [-3.46, 4.67, 41.76], [-2.31, 6.21, 41.76], [-0.08, 9.39, 41.76], [-0.09, 7.01, 40.33], [-2.31, 8.61, 40.35], [-4.52, 5.42, 40.36], [-2.31, 3.82, 40.34], [-0.12, 9.43, 38.93], [-2.34, 6.25, 38.93], [-5.68, 6.27, 38.93], [-3.46, 9.46, 38.93], [-2.31, 10.99, 38.93], [-4.51, 7.8, 38.93], [-4.52, 5.42, 37.5], [-2.31, 3.82, 37.52], [-0.09, 7.01, 37.52], [-2.31, 8.61, 37.5], [-4.55, 7.84, 36.1], [-2.34, 11.03, 36.1], [-1.25, 7.87, 36.1], [-3.46, 4.67, 36.1], [-2.31, 6.21, 36.1], [-0.08, 9.39, 36.1], [-0.14, 7.02, 34.6], [-2.33, 8.64, 34.72], [-4.51, 5.42, 34.67], [-2.3, 3.81, 34.7], [-0.08, 9.44, 33.32], [-2.34, 6.23, 33.31], [-5.67, 6.26, 33.3], [-3.48, 9.43, 33.31], [-2.31, 10.99, 33.28], [-4.54, 7.83, 33.3], [-4.57, 5.52, 31.77], [-2.3, 3.96, 31.93], [-0.01, 6.98, 31.7], [-2.26, 8.51, 32.0], [-4.51, 7.8, 30.38], [-2.29, 11.03, 30.66], [-1.35, 7.99, 30.51], [-3.28, 4.57, 30.58], [-2.29, 6.29, 30.36], [-0.08, 9.48, 30.58], [-2.38, 9.0, 29.37], [-2.39, 3.85, 29.17], [-0.33, 2.23, 48.54], [-4.32, 10.23, 48.54], [-0.1, 4.64, 47.66], [2.11, 7.81, 47.32], [-5.44, 10.88, 47.35], [0.79, 1.58, 47.36], [-6.75, 9.41, 47.53], [-4.53, 12.61, 47.36], [-4.66, 10.21, 45.87], [1.99, 5.5, 46.13], [0.02, 2.24, 45.86], [-6.62, 6.95, 46.12], [-4.53, 12.61, 44.56], [2.11, 3.05, 44.54], [-1.25, 3.11, 44.61], [1.02, 6.2, 44.6], [2.12, 7.81, 44.62], [-0.09, 4.62, 44.56], [-0.09, 2.23, 43.17], [-6.74, 7.01, 43.19], [-4.52, 10.2, 43.19], [2.12, 5.42, 43.17], [-0.12, 4.65, 41.76], [2.09, 7.84, 41.76], [3.18, 4.68, 41.76], [0.97, 1.48, 41.76], [-6.74, 9.4, 41.76], [-4.51, 12.58, 41.76], [-4.52, 10.2, 40.33], [2.12, 5.42, 40.35], [-0.09, 2.23, 40.36], [-6.74, 7.01, 40.34], [4.31, 6.24, 38.93], [2.09, 3.06, 38.93], [-1.25, 3.08, 38.93], [0.97, 6.27, 38.93], [2.12, 7.8, 38.93], [-0.08, 4.61, 38.93], [-0.09, 2.23, 37.5], [-6.74, 7.01, 37.52], [-4.52, 10.2, 37.52], [2.12, 5.42, 37.5], [-0.12, 4.65, 36.1], [2.09, 7.84, 36.1], [3.18, 4.68, 36.1], [0.97, 1.48, 36.1], [-6.74, 9.4, 36.1], [-4.51, 12.58, 36.1], [-4.55, 10.22, 34.64], [2.11, 5.44, 34.68], [-0.07, 2.22, 34.64], [-6.74, 6.98, 34.73], [4.29, 6.23, 33.28], [2.08, 3.02, 33.22], [-1.14, 3.03, 33.25], [0.92, 6.27, 33.23], [2.1, 7.82, 33.21], [-0.08, 4.63, 33.26], [-0.23, 2.3, 31.76], [-6.83, 7.04, 32.03], [-4.45, 10.15, 31.75], [2.07, 5.37, 31.79], [-0.06, 4.67, 30.11], [2.15, 7.87, 30.53], [3.14, 4.67, 30.52], [-7.69, 7.63, 30.38], [-6.74, 9.29, 30.54], [4.26, 6.19, 30.49], [2.41, 4.9, 28.88], [-6.61, 6.69, 29.42]], "relaxed_positions_A": [[-4.43, 5.92, 8.18], [-2.22, 10.85, 7.46], [-2.22, 9.61, 9.76], [-4.43, 8.13, 9.82], [-4.43, 6.38, 12.03], [-2.22, 11.03, 12.03], [-2.22, 9.57, 14.24], [-4.43, 8.11, 14.24], [-4.43, 6.38, 16.46], [-2.22, 11.03, 16.46], [-2.22, 9.57, 18.67], [-4.43, 8.11, 18.67], [-4.43, 6.38, 20.89], [-2.22, 11.03, 20.89], [-2.24, 9.63, 23.15], [-4.42, 8.13, 23.02], [-4.55, 6.29, 25.1], [-2.22, 10.92, 25.48], [-2.23, 8.96, 27.4], [-4.67, 8.17, 27.13], [-4.43, 12.3, 8.18], [2.21, 4.46, 7.46], [2.21, 3.23, 9.76], [-0.0, 1.75, 9.82], [0.0, 0.0, 12.03], [2.22, 4.65, 12.03], [2.22, 3.19, 14.24], [0.0, 1.73, 14.24], [0.0, 0.0, 16.46], [2.22, 4.65, 16.46], [2.22, 3.19, 18.67], [0.0, 1.73, 18.67], [0.0, 0.0, 20.89], [2.22, 4.65, 20.89], [-6.63, 9.57, 23.08], [0.05, 1.7, 23.18], [-8.71, 6.49, 25.54], [2.3, 4.86, 25.12], [2.31, 3.65, 27.42], [0.08, 2.01, 27.68], [-0.0, 5.92, 8.18], [-2.22, 4.46, 7.46], [-2.22, 3.23, 9.76], [-0.0, 8.13, 9.82], [0.0, 6.38, 12.03], [-2.22, 4.65, 12.03], [-2.22, 3.19, 14.24], [0.0, 8.11, 14.24], [0.0, 6.38, 16.46], [-2.22, 4.65, 16.46], [-2.22, 3.19, 18.67], [0.0, 8.11, 18.67], [0.0, 6.38, 20.89], [-2.22, 4.65, 20.89], [-2.2, 3.13, 23.08], [-0.04, 8.13, 23.1], [-0.06, 6.28, 25.2], [-2.31, 4.62, 25.28], [-2.36, 3.08, 27.4], [0.09, 7.66, 27.65], [-4.76, 5.42, 48.54], [0.11, 7.04, 48.54], [-4.53, 7.83, 47.67], [-2.32, 11.0, 47.33], [-1.01, 7.69, 47.36], [-3.64, 4.77, 47.36], [-2.31, 6.22, 47.54], [-0.1, 9.41, 47.36], [-0.22, 7.02, 45.87], [-2.44, 8.69, 46.14], [-4.4, 5.43, 45.86], [-2.19, 3.76, 46.13], [-0.1, 9.42, 44.56], [-2.32, 6.24, 44.54], [-5.68, 6.3, 44.62], [-3.4, 9.39, 44.61], [-2.31, 11.0, 44.63], [-4.52, 7.81, 44.57], [-4.52, 5.42, 43.17], [-2.3, 3.82, 43.19], [-0.09, 7.01, 43.19], [-2.3, 8.61, 43.17], [-4.54, 7.84, 41.77], [-2.34, 11.03, 41.77], [-1.24, 7.87, 41.77], [-3.46, 4.67, 41.77], [-2.31, 6.21, 41.77], [-0.08, 9.39, 41.76], [-0.09, 7.01, 40.34], [-2.3, 8.61, 40.36], [-4.52, 5.42, 40.36], [-2.3, 3.82, 40.34], [-0.11, 9.43, 38.93], [-2.34, 6.25, 38.93], [-5.67, 6.27, 38.93], [-3.46, 9.46, 38.93], [-2.31, 10.99, 38.93], [-4.51, 7.8, 38.93], [-4.52, 5.42, 37.51], [-2.3, 3.82, 37.53], [-0.09, 7.01, 37.53], [-2.3, 8.61, 37.51], [-4.54, 7.84, 36.1], [-2.34, 11.03, 36.1], [-1.24, 7.87, 36.1], [-3.46, 4.67, 36.1], [-2.31, 6.21, 36.1], [-0.08, 9.39, 36.1], [-0.14, 7.02, 34.62], [-2.33, 8.64, 34.74], [-4.52, 5.42, 34.69], [-2.3, 3.81, 34.71], [-0.09, 9.44, 33.32], [-2.33, 6.23, 33.31], [-5.67, 6.27, 33.3], [-3.46, 9.44, 33.32], [-2.31, 10.99, 33.29], [-4.54, 7.83, 33.32], [-4.58, 5.52, 31.79], [-2.3, 3.97, 31.95], [-0.0, 6.98, 31.72], [-2.26, 8.51, 32.02], [-4.52, 7.8, 30.42], [-2.3, 11.03, 30.66], [-1.35, 7.99, 30.51], [-3.28, 4.57, 30.58], [-2.29, 6.29, 30.39], [-0.09, 9.48, 30.6], [-2.38, 9.0, 29.39], [-2.39, 3.82, 29.2], [-0.33, 2.23, 48.54], [-4.32, 10.23, 48.54], [-0.1, 4.64, 47.67], [2.11, 7.81, 47.33], [-5.44, 10.88, 47.36], [0.79, 1.58, 47.36], [-6.74, 9.41, 47.54], [-4.53, 12.61, 47.36], [-4.65, 10.21, 45.87], [1.99, 5.5, 46.14], [0.03, 2.24, 45.86], [-6.62, 6.95, 46.13], [-4.53, 12.61, 44.56], [2.11, 3.05, 44.54], [-1.25, 3.11, 44.62], [1.03, 6.2, 44.61], [2.12, 7.81, 44.63], [-0.08, 4.62, 44.57], [-0.09, 2.23, 43.17], [-6.73, 7.01, 43.19], [-4.52, 10.2, 43.19], [2.13, 5.42, 43.17], [-0.11, 4.65, 41.77], [2.09, 7.84, 41.77], [3.19, 4.68, 41.77], [0.97, 1.48, 41.77], [-6.74, 9.4, 41.77], [-4.51, 12.58, 41.76], [-4.52, 10.2, 40.34], [2.13, 5.42, 40.36], [-0.09, 2.23, 40.36], [-6.73, 7.01, 40.34], [4.32, 6.24, 38.93], [2.09, 3.06, 38.93], [-1.24, 3.08, 38.93], [0.97, 6.27, 38.93], [2.12, 7.8, 38.93], [-0.08, 4.6, 38.93], [-0.09, 2.23, 37.51], [-6.73, 7.01, 37.53], [-4.52, 10.2, 37.53], [2.13, 5.42, 37.51], [-0.11, 4.65, 36.1], [2.09, 7.84, 36.1], [3.19, 4.68, 36.1], [0.97, 1.48, 36.1], [-6.74, 9.4, 36.1], [-4.51, 12.58, 36.1], [-4.55, 10.22, 34.66], [2.12, 5.44, 34.69], [-0.08, 2.22, 34.65], [-6.74, 6.98, 34.75], [4.3, 6.23, 33.29], [2.08, 3.03, 33.22], [-1.14, 3.03, 33.25], [0.92, 6.27, 33.23], [2.1, 7.82, 33.24], [-0.08, 4.63, 33.28], [-0.24, 2.31, 31.77], [-6.83, 7.06, 32.05], [-4.45, 10.14, 31.77], [2.07, 5.38, 31.81], [-0.06, 4.67, 30.11], [2.15, 7.85, 30.5], [3.14, 4.66, 30.53], [-7.7, 7.64, 30.38], [-6.74, 9.3, 30.55], [4.28, 6.18, 30.51], [2.38, 4.93, 28.91], [-6.6, 6.7, 29.44]], "largest_force_eV_per_A": 0.008}, "notes_on_the_results": {"warnings": ["BaSrTi₂O₆'s bare levels, and so the dipole, are those of its partly filled plane, and may be far from a real surface's. So may the line-up, where the crystals hardly bond."]}, "run_times": ["structure search with the learned potential PET-MAD and D3 (200 atoms): 512 s on 16 vCPUs (AMD EPYC).", "r²SCAN+rVV10 potentials and edges of a bulk crystal in our DFT code, 2 runs (4 to 10 atoms): 5 to 10 s each on 16 vCPUs (AMD EPYC).", "HSE06 band edges of a bulk crystal in our DFT code, 2 runs (4 to 10 atoms): 8 to 11 s each on 16 vCPUs (AMD EPYC).", "r²SCAN+rVV10 relaxation of a slab in our DFT code, 5 runs (60 to 200 atoms): 33 to 929 s each on 16 vCPUs (AMD EPYC, Intel Xeon).", "r²SCAN+rVV10 single point of a slab in our DFT code, 5 runs (60 to 200 atoms): 63 to 511 s each on 16 vCPUs (AMD EPYC, Intel Xeon)."]}